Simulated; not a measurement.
{"material": "Pm-3m LuPd(111) on P4/nmm PbClF(001)", "family": "metals on semiconductors and insulators", "design": {"substrate": "PbClF", "film": "LuPd", "fit": 1}, "method": "One abrupt interface between two stoichiometric slabs in vacuum, at 0 K, with the film strained to the substrate. Indices are on the axes of each space group's standard setting. Each crystal was relaxed beforehand in r²SCAN+rVV10 in VASP. The learned potential PET-MAD ranked its faces and endings, and with D3 chose the arrangement, and but for magnetic metals and some other magnets set the film's thinning and inner displacements and each slab's far face, which DFT holds as they are. r²SCAN+rVV10 in our DFT code (PAW, 480 eV, dipole correction) relaxed up to 6 Å on each side of the interface, and the same atoms of each slab alone, for up to three pairs of endings. The values are those of the pair with the highest work of separation less the cost of its two cuts, which is the potential's less what the bare slabs gain in DFT. Band edges are those of the unstrained bulk crystals in HSE06, plus any spin–orbit shift, lined up by the atoms' potentials in each slab's middle, and followed to the interface along any field there. The spin–orbit shifts of PbClF are HSE06's own, on that build. They're how far the whole zone's edges move, against the mean potential, when the coupling is turned on.", "check_against_measurements": {"summary": "The barriers were compared with published measurements on 249 pairs, whatever face was measured and with a pair's two barriers related by its measured gap, and were 0.45 eV off for electrons and 0.53 for holes (root mean square), with the largest misses on wide gaps. Their differences between two substrates under one metal beat predicting none, though for electrons only narrowly without the gaps of over 5 eV, but those between two metals on one substrate didn't: they were 0.44 eV off against 0.38, though 70% of those measured at 0.2 eV or more had the right sign. The works were compared with those of 62 pairs, mostly from liquid drops on ceramics or glass and then raised by 28% (the median by which the solid metals' calculated surface energies exceed their liquids' measured surface tensions), and were 0.76 J/m² too high on average, most of all on nitrides, SiC and diamond, and their differences were worse than predicting none (1.04 against 0.54 J/m²). The dipole is unchecked. Where two metals' barriers were calculated to differ by 0.65 eV or more, the measured difference was typically a third of that, so a ranking of metals is the calculation's, and may not hold in real contacts. The 25 electron barriers that were calculated at 0.6 eV or less, with 1.5 eV or more for holes, were 0.5 eV too low on average. About a fifth of the library was added after this comparison: most of its magnets, ordered alloys and semimetals, every crystal of over 24 atoms, and those with Pr, Nd or a noble gas. Eleven electron barriers with those metals, seven of them Cr's, were then 0.77 eV off, or 0.43 without Cr on BN, which was 2.2 eV too low. Three more were stopped unfinished.", "properties": {"electron barrier": {"bar": "missed, with an error in a change of substrate of 0.63 eV, against a bar of 0.40 and 1.31 for predicting no change", "least_change_taken_as_resolved": "0.65 eV"}, "hole barrier": {"bar": "missed, with an error in a change of substrate of 0.80 eV, against a bar of 0.40 and 1.71 for predicting no change", "least_change_taken_as_resolved": "0.8 eV"}}, "failed": {"a barrier's change between two metals on one substrate": "an error of 0.44 eV, against a bar of 0.40 and 0.38 for predicting no change", "work of separation": "an error in a change of 1.04 J/m², against a bar of 0.45 and 0.54 for predicting no change"}}, "known_limit": "Against measurements of liquid metals on crystals with a gap, this method's works of separation did worse than predicting no change. They are those of ideal, clean faces, and can be many times the measured ones, above all on diamond, SiC and nitrides. Where our DFT code holds a lanthanide's 4f shell in the core, it uses pslibrary's PAW files with an added f projector. That projector was set by agreement with VASP, so a repeat in VASP isn't wholly independent.", "warnings": ["The 4f electrons of Lu are held in the core, as for a trivalent atom, by pslibrary's PAW files with an added f projector that was set by agreement with VASP.", "Nothing tests how far the two crystals would react in time, or whether this interface could be grown. Other faces, endings or oxygen contents can give very different values."], "caution": "Some of these results are doubtful; see the notes after them.", "substrate": {"formula": "PbClF", "space_group": "P4/nmm", "lattice_lengths_A": [4.088, 4.088, 7.194], "face": "(001)", "cells_in_the_ending": 1, "outer_planes_before_relaxing": "Cl, Pb at 1.0 Å, F₂ at 2.5 Å", "on_the_relaxed_bare_face": "each element's outermost atom lies at a depth of 0.0 Å for Cl, 1.1 Å for Pb and 2.6 Å for F", "hse06_gap_eV": 4.19, "r2scan_rvv10_gap_without_spin_orbit_coupling_eV": 3.88, "spin_orbit_coupling_included": true, "bare_ionisation_energy_eV": 8.15, "bare_electron_affinity_eV": 3.96}, "film": {"formula": "LuPd", "space_group": "Pm-3m", "lattice_lengths_A": [3.395, 3.395, 3.395], "face": "(111)", "cells_in_the_ending": 1, "outer_planes_before_relaxing": "Pd, Lu at 1.0 Å, Pd at 2.0 Å, Lu at 2.9 Å", "on_the_relaxed_bare_face": "each element's outermost atom lies at a depth of 0.0 Å for Pd and 0.5 Å for Lu", "note": "The lattice lengths are the unstrained crystal's, and the bare levels the strained film's.", "bare_work_function_eV": 3.92}, "fit": "5 cells of LuPd(111) on 6 of PbClF(001), with [1-21] along [100], in 100.3 Å² and 168 atoms; the film is strained by +2.1% and −1.7% in the plane and +0.0% along its normal", "values": {"electron_barrier_eV": null, "hole_barrier_eV": null, "work_of_separation_J_per_m2": null, "shortest_distance_across_A": null, "interface_dipole_eV": null}, "standard_errors": {}, "definitions": {"electron_barrier_eV": "The substrate's conduction edge less the Fermi level.", "hole_barrier_eV": "The Fermi level less the substrate's valence edge.", "work_of_separation_J_per_m2": "The energy to part the interface into two relaxed slabs, with the film still strained.", "shortest_distance_across_A": "The shortest distance between an atom of the substrate and one of the film.", "interface_dipole_eV": "How far joining raises the film's levels against the substrate's, from where a common vacuum level puts them."}, "search": ["PbClF ends, before relaxing and in one cell of its face, in Cl, Pb at 1.0 Å, F₂ at 2.5 Å", "LuPd ends, before relaxing and in one cell of its face, in Pd, Lu at 1.0 Å, Pd at 2.0 Å, Lu at 2.9 Å"], "other_endings": [], "bonding": null, "structure": {"cell_A": [[-8.175, 0.0, 0.0], [-4.088, -12.263, 0.0], [0.0, 0.0, 46.08]], "symbols": "Cl Pb F F Pb Cl Cl Pb F F Pb Cl Cl Pb F F Pb Cl Cl Pb F F Pb Cl Cl Pb F F Pb Cl Cl Pb F F Pb Cl Cl Pb F F Pb Cl Cl Pb F F Pb Cl Cl Pb F F Pb Cl Cl Pb F F Pb Cl Cl Pb F F Pb Cl Cl Pb F F Pb Cl Cl Pb F F Pb Cl Cl Pb F F Pb Cl Cl Pb F F Pb Cl Cl Pb F F Pb Cl Cl Pb F F Pb Cl Cl Pb F F Pb Cl Lu Pd Lu Pd Lu Pd Lu Pd Lu Pd Lu Pd Lu Pd Lu Pd Lu Pd Lu Pd Lu Pd Lu Pd Lu Pd Lu Pd Lu Pd Lu Pd Lu Pd Lu Pd Lu Pd Lu Pd Lu Pd Lu Pd Lu Pd Lu Pd Lu Pd Lu Pd Lu Pd Lu Pd Lu Pd Lu Pd", "substrate_atoms": 108, "positions_from_the_learned_potential_A": [[-6.13, -8.17, 6.9], [-8.18, -6.14, 7.98], [-8.17, -8.17, 9.48], [-6.13, -6.13, 9.47], [-6.13, -8.17, 10.96], [-8.18, -6.13, 12.03], [-6.13, -8.18, 14.17], [-8.18, -6.13, 15.21], [-8.18, -8.18, 16.69], [-6.13, -6.13, 16.69], [-6.13, -8.18, 18.18], [-8.18, -6.13, 19.22], [-6.13, -8.18, 21.36], [-8.21, -6.2, 22.45], [-8.03, -8.16, 23.89], [-6.15, -6.1, 24.01], [-6.2, -8.18, 25.37], [-7.8, -5.38, 26.75], [-6.13, -4.08, 6.9], [-8.18, -2.05, 7.98], [-8.17, -4.08, 9.48], [-6.13, -2.04, 9.47], [-6.13, -4.09, 10.96], [-8.18, -2.04, 12.03], [-6.13, -4.09, 14.17], [-8.18, -2.04, 15.21], [-8.18, -4.09, 16.69], [-6.13, -2.04, 16.69], [-6.13, -4.09, 18.18], [-8.18, -2.04, 19.22], [-6.13, -4.09, 21.36], [-8.2, -2.06, 22.24], [-8.18, -4.04, 23.94], [-6.13, -1.93, 23.81], [-6.04, -3.94, 25.14], [-8.16, -1.84, 26.7], [-10.21, -8.17, 6.9], [-4.09, -6.14, 7.98], [-4.09, -8.17, 9.48], [-10.22, -6.13, 9.47], [-10.22, -8.17, 10.96], [-4.09, -6.13, 12.03], [-10.22, -8.18, 14.17], [-4.09, -6.13, 15.21], [-4.09, -8.18, 16.69], [-2.04, -6.13, 16.69], [-10.22, -8.18, 18.18], [-4.09, -6.13, 19.22], [-10.22, -8.18, 21.36], [-4.05, -6.24, 22.48], [-4.31, -8.19, 23.93], [-10.18, -6.04, 23.91], [-9.69, -7.72, 27.53], [-4.44, -6.1, 26.77], [-2.04, -4.08, 6.9], [-4.09, -2.05, 7.98], [-4.09, -4.08, 9.48], [-2.04, -2.04, 9.47], [-2.04, -4.09, 10.96], [-4.09, -2.04, 12.03], [-2.04, -4.09, 14.17], [-4.09, -2.04, 15.21], [-4.09, -4.09, 16.69], [-2.04, -2.04, 16.69], [-2.04, -4.09, 18.18], [-4.09, -2.04, 19.22], [-2.04, -4.09, 21.36], [-4.08, -2.02, 22.21], [-4.01, -4.11, 23.89], [-2.04, -2.13, 23.92], [-2.02, -4.2, 25.3], [-4.09, -2.16, 26.69], [-6.13, -12.26, 6.9], [-8.18, -10.23, 7.98], [-8.17, -12.26, 9.48], [-6.13, -10.22, 9.47], [-6.13, -12.26, 10.96], [-8.18, -10.22, 12.03], [-2.04, 0.0, 14.17], [-8.18, -10.22, 15.21], [-4.09, 0.0, 16.69], [-6.13, -10.22, 16.69], [-2.04, 0.0, 18.18], [-8.18, -10.22, 19.22], [-2.04, 0.0, 21.36], [-8.22, -10.14, 22.44], [-4.09, -0.03, 23.89], [-6.14, -10.26, 24.03], [-2.06, -0.11, 25.25], [-8.11, -10.59, 26.69], [-10.21, -12.26, 6.9], [-4.09, -10.23, 7.98], [-4.09, -12.26, 9.48], [-10.22, -10.22, 9.47], [-10.22, -12.26, 10.96], [-4.09, -10.22, 12.03], [-6.13, 0.0, 14.17], [-4.09, -10.22, 15.21], [0.0, 0.0, 16.69], [-10.22, -10.22, 16.69], [-6.13, 0.0, 18.18], [-4.09, -10.22, 19.22], [-6.13, 0.0, 21.36], [-4.1, -10.13, 22.45], [-0.02, -0.0, 23.9], [-10.23, -10.31, 23.84], [-10.24, -12.17, 25.2], [-4.22, -10.69, 26.82], [-5.53, -10.04, 39.18], [-8.24, -10.05, 38.17], [-2.79, -0.23, 37.23], [-5.52, -10.04, 36.4], [-8.24, -10.04, 35.28], [-2.8, -0.23, 34.33], [-5.54, -10.05, 33.36], [-8.27, -10.08, 32.33], [-2.79, -0.28, 31.41], [-5.6, -10.03, 30.47], [-8.4, -10.3, 29.31], [-2.88, -0.4, 28.75], [-5.53, -0.23, 39.18], [-8.24, -0.24, 38.17], [-6.88, -2.69, 37.23], [-5.52, -0.23, 36.4], [-8.24, -0.23, 35.28], [-6.89, -2.69, 34.33], [-5.53, -0.23, 33.36], [-0.09, -0.21, 32.24], [-6.92, -2.66, 31.49], [-5.64, -0.31, 30.48], [-0.13, -0.17, 29.06], [-6.94, -2.65, 28.85], [-5.53, -5.14, 39.18], [-8.24, -5.14, 38.17], [-6.88, -7.59, 37.23], [-5.52, -5.14, 36.4], [-8.24, -5.14, 35.28], [-6.89, -7.59, 34.33], [-5.5, -5.16, 33.42], [-8.18, -5.16, 32.4], [-6.96, -7.65, 31.45], [-5.51, -5.08, 30.65], [-8.04, -5.21, 29.35], [-7.1, -7.95, 28.8], [-1.45, -2.68, 39.18], [-4.15, -2.69, 38.17], [-2.79, -5.14, 37.23], [-1.43, -2.69, 36.4], [-4.15, -2.69, 35.28], [-2.8, -5.14, 34.33], [-1.45, -2.67, 33.36], [-4.15, -2.71, 32.33], [-2.7, -5.15, 31.44], [-1.47, -2.71, 30.41], [-4.2, -2.79, 29.29], [-2.55, -5.17, 28.77], [-9.62, -7.59, 39.18], [-4.15, -7.59, 38.17], [-10.96, -10.04, 37.23], [-9.61, -7.59, 36.4], [-4.15, -7.59, 35.28], [-10.98, -10.04, 34.33], [-9.63, -7.6, 33.39], [-4.16, -7.54, 32.3], [-11.04, -10.01, 31.46], [-9.74, -7.66, 30.42], [-4.35, -7.29, 29.23], [-11.21, -9.74, 28.83]], "relaxed_positions_A": [[-6.13, -8.17, 6.9], [-8.18, -6.14, 7.98], [-8.17, -8.17, 9.48], [-6.13, -6.13, 9.47], [-6.13, -8.17, 10.96], [-8.18, -6.13, 12.03], [-6.13, -8.18, 14.17], [-8.18, -6.13, 15.21], [-8.18, -8.18, 16.69], [-6.13, -6.13, 16.69], [-6.13, -8.18, 18.18], [-8.18, -6.13, 19.22], [-6.13, -8.18, 21.36], [-8.2, -6.18, 22.47], [-8.04, -8.16, 23.88], [-6.17, -6.09, 23.99], [-6.24, -8.18, 25.41], [-7.82, -5.38, 26.68], [-6.13, -4.08, 6.9], [-8.18, -2.05, 7.98], [-8.17, -4.08, 9.48], [-6.13, -2.04, 9.47], [-6.13, -4.09, 10.96], [-8.18, -2.04, 12.03], [-6.13, -4.09, 14.17], [-8.18, -2.04, 15.21], [-8.18, -4.09, 16.69], [-6.13, -2.04, 16.69], [-6.13, -4.09, 18.18], [-8.18, -2.04, 19.22], [-6.13, -4.09, 21.36], [-8.19, -2.05, 22.3], [-8.17, -4.03, 23.92], [-6.13, -1.94, 23.8], [-6.04, -3.94, 25.18], [-8.17, -1.85, 26.65], [-10.21, -8.17, 6.9], [-4.09, -6.14, 7.98], [-4.09, -8.17, 9.48], [-10.22, -6.13, 9.47], [-10.22, -8.17, 10.96], [-4.09, -6.13, 12.03], [-10.22, -8.18, 14.17], [-4.09, -6.13, 15.21], [-4.09, -8.18, 16.69], [-2.04, -6.13, 16.69], [-10.22, -8.18, 18.18], [-4.09, -6.13, 19.22], [-10.22, -8.18, 21.36], [-4.05, -6.24, 22.53], [-4.32, -8.2, 23.94], [-10.18, -6.03, 23.91], [-9.67, -7.71, 27.52], [-4.45, -6.15, 26.67], [-2.04, -4.08, 6.9], [-4.09, -2.05, 7.98], [-4.09, -4.08, 9.48], [-2.04, -2.04, 9.47], [-2.04, -4.09, 10.96], [-4.09, -2.04, 12.03], [-2.04, -4.09, 14.17], [-4.09, -2.04, 15.21], [-4.09, -4.09, 16.69], [-2.04, -2.04, 16.69], [-2.04, -4.09, 18.18], [-4.09, -2.04, 19.22], [-2.04, -4.09, 21.36], [-4.06, -2.03, 22.26], [-4.01, -4.11, 23.88], [-2.04, -2.13, 23.9], [-2.01, -4.19, 25.33], [-4.07, -2.16, 26.64], [-6.13, -12.26, 6.9], [-8.18, -10.23, 7.98], [-8.17, -12.26, 9.48], [-6.13, -10.22, 9.47], [-6.13, -12.26, 10.96], [-8.18, -10.22, 12.03], [-2.04, 0.0, 14.17], [-8.18, -10.22, 15.21], [-4.09, 0.0, 16.69], [-6.13, -10.22, 16.69], [-2.04, 0.0, 18.18], [-8.18, -10.22, 19.22], [-2.04, 0.0, 21.36], [-8.22, -10.15, 22.47], [-4.1, -0.04, 23.87], [-6.16, -10.28, 24.01], [-2.07, -0.11, 25.28], [-8.12, -10.58, 26.62], [-10.21, -12.26, 6.9], [-4.09, -10.23, 7.98], [-4.09, -12.26, 9.48], [-10.22, -10.22, 9.47], [-10.22, -12.26, 10.96], [-4.09, -10.22, 12.03], [-6.13, 0.0, 14.17], [-4.09, -10.22, 15.21], [0.0, 0.0, 16.69], [-10.22, -10.22, 16.69], [-6.13, 0.0, 18.18], [-4.09, -10.22, 19.22], [-6.13, 0.0, 21.36], [-4.1, -10.14, 22.5], [-0.03, -0.01, 23.9], [-10.24, -10.32, 23.86], [-10.24, -12.18, 25.23], [-4.23, -10.71, 26.78], [-5.52, -10.06, 39.13], [-8.23, -10.06, 38.12], [-2.78, -0.25, 37.18], [-5.51, -10.06, 36.35], [-8.23, -10.06, 35.23], [-2.79, -0.25, 34.28], [-5.53, -10.07, 33.28], [-8.26, -10.09, 32.28], [-2.77, -0.27, 31.36], [-5.57, -10.04, 30.44], [-8.35, -10.26, 29.26], [-2.85, -0.35, 28.75], [-5.52, -0.25, 39.13], [-8.23, -0.25, 38.12], [-6.86, -2.7, 37.18], [-5.51, -0.25, 36.35], [-8.23, -0.25, 35.23], [-6.87, -2.7, 34.28], [-5.52, -0.23, 33.28], [-0.08, -0.23, 32.21], [-6.89, -2.66, 31.42], [-5.62, -0.28, 30.41], [-0.1, -0.18, 29.03], [-6.88, -2.67, 28.84], [-5.52, -5.15, 39.13], [-8.23, -5.16, 38.12], [-6.86, -7.61, 37.18], [-5.51, -5.15, 36.35], [-8.23, -5.15, 35.23], [-6.87, -7.61, 34.28], [-5.5, -5.16, 33.32], [-8.2, -5.19, 32.32], [-6.93, -7.65, 31.4], [-5.5, -5.06, 30.56], [-8.06, -5.19, 29.28], [-7.1, -7.9, 28.79], [-1.43, -2.7, 39.13], [-4.14, -2.7, 38.12], [-2.78, -5.15, 37.18], [-1.42, -2.7, 36.35], [-4.14, -2.7, 35.23], [-2.79, -5.15, 34.28], [-1.43, -2.69, 33.29], [-4.14, -2.7, 32.29], [-2.71, -5.14, 31.39], [-1.42, -2.69, 30.38], [-4.14, -2.74, 29.26], [-2.54, -5.16, 28.77], [-9.61, -7.6, 39.13], [-4.14, -7.61, 38.12], [-10.95, -10.06, 37.18], [-9.59, -7.6, 36.35], [-4.14, -7.61, 35.23], [-10.96, -10.06, 34.28], [-9.62, -7.61, 33.32], [-4.16, -7.55, 32.25], [-11.02, -10.03, 31.41], [-9.75, -7.65, 30.43], [-4.33, -7.3, 29.16], [-11.16, -9.73, 28.83]], "largest_force_eV_per_A": 0.028}, "notes_on_the_results": {"warnings": ["The joined cell has rearranged, moving an atom of Pb in PbClF by 2.3 Å, and another search could end elsewhere.", "The crystals have begun to react or mix, and the values include that. These atoms have lost at least half of their shortest bonds to their own crystal, and are bonded to the other: 1 Pb of PbClF (from F to Pd).", "The comparison with measurements had no search of the whole zone, and took every spin–orbit shift from r²SCAN, so it doesn't test how the edges of PbClF are found here."], "why_null": "Values of electron_barrier_eV, hole_barrier_eV, work_of_separation_J_per_m2, shortest_distance_across_A, interface_dipole_eV and bonding that aren't known to be sound are left out."}, "run_times": ["structure search with the learned potential PET-MAD and D3 (168 atoms): 1,234 s on 16 vCPUs (AMD EPYC).", "r²SCAN+rVV10 potentials and edges of a bulk crystal in our DFT code (6 atoms): 6 s on 16 vCPUs (AMD EPYC).", "HSE06 band edges of a bulk crystal in our DFT code (6 atoms): 7 s on 16 vCPUs (AMD EPYC).", "r²SCAN+rVV10 relaxation of a slab in our DFT code, 2 runs (60 to 168 atoms): 264 to 3,790 s each on 16 vCPUs (AMD EPYC).", "r²SCAN+rVV10 single point of a slab in our DFT code (168 atoms): 1,140 s on 60 vCPUs (Intel Xeon).", "r²SCAN+rVV10 relaxation of a slab in our DFT code (108 atoms): 114 s on 16 vCPUs (AMD EPYC).", "r²SCAN+rVV10 single point of a slab in our DFT code (108 atoms): 170 s on 16 vCPUs (Intel Xeon).", "r²SCAN+rVV10 single point of a slab in our DFT code (60 atoms): 444 s on 16 vCPUs (AMD EPYC).", "HSE06 band edges of PbClF, at listed points and over the zone, in our DFT code (6 atoms): 9 s on 16 vCPUs (AMD EPYC).", "HSE06 band edges of PbClF over the zone, without and with spin–orbit coupling, each started from r²SCAN, in our DFT code (6 atoms): 44 s on 16 vCPUs (Intel Xeon)."]}